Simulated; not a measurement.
{"formula": "ScAl2B28", "space_group": "P1", "property": "effective masses", "method": {"name": "r²SCAN without spin–orbit coupling or phonons, as the bare bands' conductivity masses, averaged over each edge's carriers at 300 K", "program": "The DFT code and BoltzTraP2 26.3.1"}, "notes": ["A carrier's mass is the harmonic mean over directions.", "The distance to the next band is the least at one k-point, among the states within 0.1 eV of the edge.", "The calculated cell is nearly 2 copies of a smaller one. That folds the bands, so the next band can be the same one, brought from another wavevector.", "The remaining notes are on the crystal's structure and ground state.", "In an intermetallic compound, boride, carbide or silicide of a transition metal, the gap in r²SCAN can be too wide as well as too narrow."], "caution": "Some of these results are doubtful; see the notes after them.", "values": {"electron_mass_mₑ": 0.8, "electron_masses_by_direction_mₑ": {"at 26° from [111]": 0.63, "along [10−1]": 0.85, "at 14° from b": 1.0}, "electron_density_of_states_mass_mₑ": 1.5, "effective_density_of_conduction_states_at_300_K_per_cm3": 4.4e+19, "distance_to_the_next_conduction_band_eV": 0.25, "hole_mass_mₑ": 2.1, "hole_masses_by_direction_mₑ": {"at 5° from [1−1−1]": 1.2, "at 18° from [110]": 2.4, "at 8° from [101]": 4.8}, "hole_density_of_states_mass_mₑ": 4.5, "effective_density_of_valence_states_at_300_K_per_cm3": 2.4e+20, "distance_to_the_next_valence_band_eV": 0.77}, "structure": {"cell": {"a": 7.198, "b": 7.183, "c": 10.921, "alpha": 100.92, "beta": 102.98, "gamma": 111.59}, "sites": [["Sc", "1a", 0.0181, 0.0079, 0.0121], ["Sc", "1a", 0.4825, 0.8036, 0.6791], ["Al", "1a", 0.2327, 0.3963, 0.8365], ["Al", "1a", 0.5563, 0.0549, 0.5022], ["Al", "1a", 0.5136, 0.4142, 0.1023], ["Al", "1a", 0.7866, 0.4302, 0.3601], ["B", "1a", 0.0414, 0.3197, 0.3947], ["B", "1a", 0.0416, 0.1821, 0.241], ["B", "1a", 0.0478, 0.4448, 0.2651], ["B", "1a", 0.1194, 0.7719, 0.518], ["B", "1a", 0.1206, 0.0101, 0.4886], ["B", "1a", 0.125, 0.7848, 0.6849], ["B", "1a", 0.1304, 0.0337, 0.7628], ["B", "1a", 0.1336, 0.1713, 0.6393], ["B", "1a", 0.2001, 0.1768, 0.3971], ["B", "1a", 0.2014, 0.3765, 0.0225], ["B", "1a", 0.2038, 0.6029, 0.4327], ["B", "1a", 0.2093, 0.6347, 0.769], ["B", "1a", 0.2143, 0.3734, 0.1858], ["B", "1a", 0.2343, 0.802, 0.0493], ["B", "1a", 0.2749, 0.0149, 0.6488], ["B", "1a", 0.2953, 0.4386, 0.5119], ["B", "1a", 0.3, 0.1801, 0.9248], ["B", "1a", 0.3004, 0.2032, 0.2634], ["B", "1a", 0.3052, 0.4432, 0.6726], ["B", "1a", 0.3088, 0.6326, 0.2996], ["B", "1a", 0.38, 0.6509, 0.0551], ["B", "1a", 0.3805, 0.7813, 0.9311], ["B", "1a", 0.3872, 0.0292, 0.0133], ["B", "1a", 0.386, 0.0377, 0.1798], ["B", "1a", 0.3891, 0.8032, 0.2094], ["B", "1a", 0.462, 0.364, 0.4306], ["B", "1a", 0.4674, 0.6258, 0.4543], ["B", "1a", 0.4686, 0.4874, 0.3043], ["B", "1a", 0.5417, 0.19, 0.7404], ["B", "1a", 0.5444, 0.3293, 0.8952], ["B", "1a", 0.5458, 0.4498, 0.7659], ["B", "1a", 0.6218, 0.0111, 0.9883], ["B", "1a", 0.6247, 0.7768, 0.0179], ["B", "1a", 0.6262, 0.7855, 0.1856], ["B", "1a", 0.6305, 0.1659, 0.143], ["B", "1a", 0.6311, 0.033, 0.2651], ["B", "1a", 0.7024, 0.1842, 0.8966], ["B", "1a", 0.7047, 0.3797, 0.5245], ["B", "1a", 0.7097, 0.6098, 0.9352], ["B", "1a", 0.7141, 0.6397, 0.2744], ["B", "1a", 0.7166, 0.3803, 0.685], ["B", "1a", 0.7342, 0.8032, 0.5493], ["B", "1a", 0.7763, 0.0126, 0.1489], ["B", "1a", 0.7997, 0.4462, 0.0161], ["B", "1a", 0.8033, 0.1827, 0.4258], ["B", "1a", 0.806, 0.2153, 0.7633], ["B", "1a", 0.8097, 0.637, 0.8014], ["B", "1a", 0.8131, 0.4403, 0.1755], ["B", "1a", 0.8799, 0.6488, 0.5597], ["B", "1a", 0.8774, 0.7854, 0.4352], ["B", "1a", 0.8896, 0.0348, 0.513], ["B", "1a", 0.8888, 0.0458, 0.6797], ["B", "1a", 0.8877, 0.8093, 0.71], ["B", "1a", 0.9641, 0.3738, 0.932], ["B", "1a", 0.9694, 0.6314, 0.9583], ["B", "1a", 0.971, 0.4968, 0.8016]], "relaxed_in": "r²SCAN", "starting_structure": "a guess, made by putting other elements into another crystal's structure, and relaxing or resizing it with learned potentials"}, "ground_state": {"method": "r²SCAN", "program": "dft", "energy_above_hull_meV_per_atom": 0, "magnetic_order": "none"}, "notes_on_the_results": {"notes": ["The gap of these bands, 0.33 eV, is well under HSE06's with spin–orbit coupling, 0.65, so their edges may be other states than the real ones, or have other shapes.", "The remaining notes are on the crystal's structure and ground state.", "The crystal's relaxation moved far from the starting structure."], "on_the_method": {"known_error": "These bands' gap is far from HSE06's, which our tests don't cover, and a light band's mass can then be off by a factor of two or more."}}, "run_times": {"this_property": ["r²SCAN single point with band energies, 5 runs (62 atoms, 60 k-points): from 37 s (bands at 68 k-points) to 1.8 min (bands at 320 k-points) on 16 vCPUs (AMD EPYC), summing to 7.0 min.", "BoltzTraP2, band interpolation and Boltzmann transport (62 atoms, 3 bands, 595 irreducible k-points): 7 s on 4 vCPUs (AMD EPYC).", "Together these used 1.9 vCPU-hours."]}}